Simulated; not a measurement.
{"property": "nucleation of a metal on a surface: a small cluster, flat against heaped", "metal": "Sn", "atoms": 6, "substrate": "hydroxylated α-Al₂O₃(0001), with 15.3 bridging OH per nm²", "series": ["Sn clusters on hydroxylated α-Al₂O₃(0001), with 15.3 bridging OH per nm², by the number of atoms", "Clusters of 6 atoms on hydroxylated α-Al₂O₃(0001), with 15.3 bridging OH per nm², by the metal", "Clusters of 6 Sn atoms, by the substrate"], "slab": "The slab was cut from the bulk crystal, with 4 Al–O₃–Al layers, of which the lowest is held. Each outer Al was replaced by three H. Its back is bare and relaxed. Its cell has 154 atoms.", "method": "Plane-wave PAW DFT, with a dipole correction, a 2×2 k-mesh and 0.03 eV of Gaussian smearing, from which the energies are extrapolated to none. r²SCAN+rVV10 (cutoff 570 eV) chose the structures. PBEsol (510 eV) and rev-vdW-DF2 (510 eV) relaxed those again wherever they give a value, with no wider search. All are on r²SCAN+rVV10's lattice. HSE06+D3(BJ) (510 eV) gives single points on r²SCAN+rVV10's structures. In the DFT code each final energy had a search for lower electronic states with collinear spins, which doesn't try every magnetic order. There is no spin–orbit, zero-point or thermal term, and no vibrations were calculated. The free atom is in each method's lowest state, which needn't be the real atom's.", "search": "The learned potentials PET-MAD-S v1.6.0 and PET-OMat-S v1.0.0 (with D3) and a third one relaxed 550 random, grown and altered starts, and any that split or came within 4.3 Å of its periodic image was dropped. r²SCAN+rVV10 at 450 eV on a 1×1 k-mesh shifted off Γ began to relax 21 of their low structures, and went on with 7, of which 4 had the full settings. A potential also chose some of the relaxations' steps, but every structure here ends on DFT's own forces (at most 0.06 eV/Å, or 0.08 in the other relaxed methods).", "definitions": "A cluster is heaped if an atom sits on top of others, or stands over 1.2 Å above one and clearly further from the slab, so an upright one counts. Any other is called flat, and can be tilted, puckered or even three-dimensional. Either may be a saddle. One under which a bond of the slab has parted counts apart, as reacted. Reactions, alloying and defects weren't searched for. But for their difference, the energies are of the lower of flat and heaped, and a positive binding is a gain.", "known_errors": "This method missed our own marks against measurements. In r²SCAN+rVV10, dimers' binding on metals had a median error of 47% (0.09 eV; always guessing the measured median gives 34%), too strong in 6 of 14, with the right sign in 10 of 11 changes over 0.1 eV. Lone atoms' binding, nearly all on metals, had a median error of 26% (0.53 eV; always guessing the measured median gives 15%), too strong in 21 of 26, with the right sign in 48 of 62 changes over 0.1 eV. Whether the flat cluster of six is the lower gave the observed wetting in 50 of 59 pairs, and wrongly said 'wets' in 9 and 'does not wet' in 0, while guessing that metals alone are wetted gets 50. No nitride, silica or passivated face was among these. A search of twice the effort from another seed, on 25 random pairs of this sort, ended over 0.1 eV lower for 8 of 129 structures and as much higher for 1 (by at most 1.2 eV, or 11% of that one's binding against free atoms). It found 6 forms that the first hadn't, and missed 3. With a denser mesh (and a metal one layer thicker) or a wider sheet, the binding per atom of 12 clusters of four against free atoms moved by at most 0.09 eV (2%). Heaped less flat moved by at most 0.11 eV (10% of its mean size), but for one case whose new search missed the lowest heap, by 2.0 eV.", "doubts": ["Some of these results are doubtful; see the notes after them."], "note": "Its flat form's atoms differ in height by 1.1 Å, so that form isn't a level layer.", "energies_eV": {"heaped less flat, for the whole cluster (positive if flat is lower)": {"r²SCAN+rVV10": -0.96, "PBEsol": -1.08, "rev-vdW-DF2": -0.86, "HSE06+D3(BJ)": -0.77}, "binding per atom, against lone adatoms": {"r²SCAN+rVV10": 1.48, "PBEsol": 1.76, "rev-vdW-DF2": 1.56, "HSE06+D3(BJ)": 1.46}, "binding of the last atom, against a lone adatom": {"r²SCAN+rVV10": 2.24, "PBEsol": 2.47, "rev-vdW-DF2": 2.27}, "binding per atom, against free atoms": {"r²SCAN+rVV10": 2.86, "PBEsol": 3.0, "rev-vdW-DF2": 2.81, "HSE06+D3(BJ)": 2.89}, "binding against two clusters, of 4 and 2 atoms": {"r²SCAN+rVV10": 2.4, "PBEsol": 2.53, "rev-vdW-DF2": 2.2, "HSE06+D3(BJ)": 2.08}, "binding against two clusters, of 3 and 3 atoms": {"r²SCAN+rVV10": 3.84, "PBEsol": 4.18, "rev-vdW-DF2": 3.66}}, "agreement_on_the_sign": {"heaped less flat, for the whole cluster (positive if flat is lower)": "all 4 methods agree", "binding per atom, against lone adatoms": "all 4 methods agree"}, "structures_in_r²SCAN+rVV10": {"surface_cell_ang": [[12.58, 0.0], [-6.29, 10.89]], "flat": {"shape": "three-dimensional", "raised_atoms": 0, "distances_between_neighbours_ang": [2.85, 2.86, 2.9, 2.91, 2.92, 2.92, 3.04, 3.05, 3.16], "each_atom's_nearest_in_the_slab_ang": ["O 2.50, H 2.75", "H 2.77", "H 2.76", "O 2.49, H 2.77, H 2.86", "H 2.72", "O 2.46, H 2.81"], "heights_over_the_clean_slab's_highest_atom_but_H_ang": [2.53, 3.6, 3.59, 2.52, 3.55, 2.49], "largest_move_of_a_slab_atom_but_H_ang": 0.09, "bader_charge_e": 0.16, "atoms'_Hirshfeld_moments_muB": [0.0, 0.0, 0.0, 0.0, 0.0, 0.0], "moment_of_the_cell_muB": 0.0, "highest_filled_and_lowest_empty_level_on_the_mesh_from_the_vacuum_eV": [-4.73, -3.33], "binding_within_the_cluster_lifted_off_and_frozen_eV": 13.95, "binding_of_that_frozen_cluster_to_the_slab_eV": 2.23, "distance_to_its_periodic_image_ang": 7.3, "atoms_from_its_middle_ang": ["Sn 2.86 0.94 -0.52", "Sn 0.18 0.54 0.55", "Sn 2.01 -1.64 0.54", "Sn -1.68 2.49 -0.53", "Sn -2.61 -0.08 0.51", "Sn -0.77 -2.26 -0.56"], "nearest_slab_atoms_ang": ["O -0.68 -2.06 -3.01", "O -1.60 2.55 -3.01", "O 2.87 1.00 -3.01", "H -2.22 -0.18 -2.19", "H 3.62 1.64 -3.06", "H 2.31 -1.78 -2.19", "H -0.85 3.19 -3.08", "H 0.41 0.75 -2.21", "H 0.07 -1.44 -3.11", "H -3.02 4.40 -2.17", "H -3.19 -2.24 -2.17", "H -4.08 2.32 -2.17", "H 1.38 2.85 -2.17", "H 1.38 -3.88 -2.18", "H -1.17 -4.99 -2.19", "H 4.95 -0.87 -2.18"]}, "heaped": {"shape": "three-dimensional", "raised_atoms": 5, "distances_between_neighbours_ang": [2.86, 2.88, 2.88, 2.89, 2.94, 2.95, 2.95, 2.96, 3.2, 3.23, 3.24, 3.27, 3.61], "each_atom's_nearest_in_the_slab_ang": ["O 2.28", "H 5.48", "H 3.31", "H 3.35", "H 3.21", "H 3.47"], "heights_over_the_clean_slab's_highest_atom_but_H_ang": [2.27, 5.87, 4.1, 3.89, 3.91, 4.15], "largest_move_of_a_slab_atom_but_H_ang": 0.09, "bader_charge_e": 0.01, "atoms'_Hirshfeld_moments_muB": [0.0, 0.0, 0.0, 0.0, 0.0, 0.0], "moment_of_the_cell_muB": 0.0, "highest_filled_and_lowest_empty_level_on_the_mesh_from_the_vacuum_eV": [-5.12, -3.02], "binding_within_the_cluster_lifted_off_and_frozen_eV": 15.93, "binding_of_that_frozen_cluster_to_the_slab_eV": 1.21, "distance_to_its_periodic_image_ang": 8.0, "atoms_from_its_middle_ang": ["Sn 0.14 0.05 -1.76", "Sn -0.10 -0.04 1.84", "Sn 1.92 -1.24 0.07", "Sn -1.23 -1.92 -0.14", "Sn -1.94 1.20 -0.12", "Sn 1.21 1.95 0.12"], "nearest_slab_atoms_ang": ["O 0.23 0.20 -4.03", "H 0.98 0.83 -4.13", "H -2.33 0.03 -3.17", "H -1.32 2.06 -3.16", "H 2.32 -1.72 -3.18", "H -0.19 -2.76 -3.21"]}}, "states_in_HSE06+D3(BJ)": {"flat": {"moment_of_the_cell_muB": 0.0, "highest_filled_and_lowest_empty_level_on_the_mesh_from_the_vacuum_eV": [-4.83, -3.11]}, "heaped": {"moment_of_the_cell_muB": 0.0, "highest_filled_and_lowest_empty_level_on_the_mesh_from_the_vacuum_eV": [-5.27, -2.81]}, "clean slab": {"band_edges_from_the_vacuum_on_a_3x3_mesh_through_Gamma_eV": [-6.32, -0.63]}, "D3's_part_of_heaped_less_flat_which_can_jump_with_coordination_eV": 0.75}, "lone_adatom": {"binding_against_the_free_atom_eV": {"r²SCAN+rVV10": 1.37, "PBEsol": 1.24, "rev-vdW-DF2": 1.25, "HSE06+D3(BJ)": 1.43}, "in_r²SCAN+rVV10": {"each_atom's_nearest_in_the_slab_ang": ["O 2.28"], "heights_over_the_clean_slab's_highest_atom_but_H_ang": [2.31], "largest_move_of_a_slab_atom_but_H_ang": 0.09, "bader_charge_e": 0.04, "atoms'_Hirshfeld_moments_muB": [1.5], "moment_of_the_cell_muB": 2.0, "highest_filled_and_lowest_empty_level_on_the_mesh_from_the_vacuum_eV": [-3.88, -2.14]}}, "free_atom's_unpaired_electrons": {"r²SCAN+rVV10": 2.0, "PBEsol": 2.0, "rev-vdW-DF2": 2.0, "HSE06+D3(BJ)": 2.0}, "clean_slab_in_r²SCAN+rVV10": {"band_edges_from_the_vacuum_on_a_3x3_mesh_through_Gamma_eV": [-5.57, -0.57]}, "other_runs": "Those of the lone adatom, the clean slab and the other references are in this pair's record of two atoms, and each smaller cluster's in its own.", "notes_on_the_results": {"doubts": ["Under the flat cluster of 5, a slab atom over 4.5 Å away moved by 1.5 Å, so its energy may include a change of the surface itself.", "The program questioned the state or energy of the flat cluster in HSE06+D3(BJ) (dispersion_reference_change), the free atom in PBEsol (fractionally_occupied_shell) and the free atom in rev-vdW-DF2 (fractionally_occupied_shell)."]}, "run_times": ["relaxations with a learned potential, and not DFT, 5 runs (160 atoms): 1 to 26 s each on one shared H100.", "search for a cluster's structures on the learned potential PET-MAD-S v1.6.0 (160 atoms): 1,211 s on 8 vCPUs (AMD EPYC).", "search for a cluster's structures on the learned potential PET-OMat-S v1.0.0 (160 atoms): 2,766 s on 8 vCPUs (AMD EPYC).", "r²SCAN+rVV10 points of a first look at a cluster, in the DFT code, 5 runs (160 atoms): 160 to 545 s each on 8 vCPUs (AMD EPYC 9755, Intel Xeon).", "r²SCAN+rVV10 points of a first look at a cluster (first steps chosen on PET-MAD-S v1.6.0, corrected to them), in the DFT code, 11 runs (160 atoms): 158 to 423 s each on 8 vCPUs (AMD EPYC 9755, Intel Xeon).", "r²SCAN+rVV10 points of a first look at a cluster (first steps chosen on PET-OMat-S v1.0.0, corrected to them), in the DFT code, 5 runs (160 atoms): 136 to 841 s each on 8 vCPUs (AMD EPYC, AMD EPYC 9755, Intel Xeon).", "r²SCAN+rVV10 points that relax a cluster (first steps chosen on PET-MAD-S v1.6.0, corrected to them), in the DFT code, 4 runs (160 atoms): 72 to 372 s each on 8 vCPUs (AMD EPYC, AMD EPYC 9755, Intel Xeon).", "r²SCAN+rVV10 points that relax a cluster, in the DFT code, 3 runs (160 atoms): 26 to 117 s each on 8 vCPUs (AMD EPYC, AMD EPYC 9755).", "r²SCAN+rVV10 points that relax a cluster, with the search for lower states (first steps chosen on PET-MAD-S v1.6.0, corrected to them), in the DFT code (160 atoms): 532 s on 16 vCPUs (Intel Xeon).", "r²SCAN+rVV10 points that relax a cluster, with the search for lower states, in the DFT code, 3 runs (160 atoms): 480 to 673 s each on 16 vCPUs (AMD EPYC 9755, Intel Xeon, Intel Xeon 6975P-C).", "PBEsol points that relax a cluster, with the search for lower states (first steps chosen on PET-MAD-S v1.6.0, corrected to them), in the DFT code (160 atoms): 171 s on 16 vCPUs (AMD EPYC).", "rev-vdW-DF2 points that relax a cluster, with the search for lower states (first steps chosen on PET-MAD-S v1.6.0, corrected to them), in the DFT code (160 atoms): 237 s on 16 vCPUs (AMD EPYC).", "HSE06+D3(BJ) single point of a cluster on its slab, with the search for lower states, in the DFT code, 2 runs (160 atoms): 1,356 to 2,588 s each on 32 vCPUs (AMD EPYC 9755, Intel Xeon).", "r²SCAN+rVV10 single points of a cluster lifted off its slab, with the search for lower states, in the DFT code, 2 runs (6 atoms): 65 to 86 s each on 8 vCPUs (AMD EPYC).", "PBEsol points that relax a cluster, with the search for lower states, in the DFT code (160 atoms): 174 s on 16 vCPUs (AMD EPYC).", "rev-vdW-DF2 points that relax a cluster, with the search for lower states, in the DFT code (160 atoms): 479 s on 16 vCPUs (Intel Xeon)."]}